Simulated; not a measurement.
{"formula": "Y2Se2S", "space_group": "Cmcm", "property": "Raman spectrum", "method": {"name": "harmonic modes at Γ, from force constants, Born charges and Raman tensors by perturbation theory in r²SCAN, with Placzek's formula for a powder's areas at 532 nm and 300 K, off resonance", "program": "The DFT code, with our own scripts for the modes, their symmetries and their areas", "known_error": "In our tests on 40 insulators, half of 110 measured Raman lines were met within 1.4%, and nine in ten within 7%; the line of largest area was the one that is measured strongest in 8 of 10 crystals (whose spectra we took from memory), and no efficiency was set against a measured one."}, "notes": ["Strongest means of largest area. Widths aren't calculated, and a narrow line may stand taller.", "Only a few kinds of bond are examined in naming a mode's motion, so it may also stretch others."], "caution": "Some of these results are doubtful; see the notes after them.", "structure": {"cell": {"a": 3.969, "b": 13.076, "c": 9.535}, "sites": [["Y", "4a", 0, 0, 0], ["Y", "4c", 0, 0.2622, 0.25], ["Se", "8f", 0, 0.3521, 0.5669], ["S", "4c", 0, 0.9044, 0.25]], "relaxed_in": "r²SCAN", "starting_structure": "a guess, made by putting other elements into another crystal's structure, and relaxing or resizing it with learned potentials"}, "values": {"lines_allowed_by_symmetry": 12, "strongest_line_cm-1": 180, "strongest_line_percent_of_area": 33, "strongest_line_efficiency_1e-9_per_cm_per_sr": 440, "total_efficiency_1e-9_per_cm_per_sr": 1300, "lines": [{"frequency_cm-1": 78, "symmetry": "B3g", "area_percent_of_strongest": 55, "kinetic_energy_and_motion": "Se 83%, Y 17%; stretches Y–Se"}, {"frequency_cm-1": 86, "symmetry": "B1g", "area_percent_of_strongest": 6, "kinetic_energy_and_motion": "Y 81%, S 18%"}, {"frequency_cm-1": 117, "symmetry": "Ag", "area_percent_of_strongest": 8, "kinetic_energy_and_motion": "Y 75%"}, {"frequency_cm-1": 132, "symmetry": "Ag", "area_percent_of_strongest": 48, "kinetic_energy_and_motion": "Se 92%"}, {"frequency_cm-1": 136, "symmetry": "B3g", "area_percent_of_strongest": "<1", "kinetic_energy_and_motion": "Y 72%, Se 26%"}, {"frequency_cm-1": 148, "symmetry": "B2g", "area_percent_of_strongest": "<1", "kinetic_energy_and_motion": "Se 100%; stretches Y–Se"}, {"frequency_cm-1": 149, "symmetry": "B1g", "area_percent_of_strongest": 2, "kinetic_energy_and_motion": "Se 97%; stretches Y–Se"}, {"frequency_cm-1": 176, "symmetry": "B3g", "area_percent_of_strongest": 8, "kinetic_energy_and_motion": "Se 88%; stretches Y–Se"}, {"frequency_cm-1": 180, "symmetry": "Ag", "area_percent_of_strongest": 100, "kinetic_energy_and_motion": "Se 92%; stretches Y–Se"}, {"frequency_cm-1": 221, "symmetry": "B1g", "area_percent_of_strongest": 16, "kinetic_energy_and_motion": "S 79%, Y 19%; stretches Y–S"}, {"frequency_cm-1": 271, "symmetry": "Ag", "area_percent_of_strongest": 45, "kinetic_energy_and_motion": "S 85%; stretches Y–S"}, {"frequency_cm-1": 321, "symmetry": "B3g", "area_percent_of_strongest": 11, "kinetic_energy_and_motion": "S 95%; stretches Y–S"}], "optical_modes_by_where_symmetry_allows_them": {"Raman": "4Ag + 3B1g + B2g + 4B3g", "infrared": "5B1u + 5B2u + 3B3u", "neither Raman nor infrared": "2Au"}, "mean_electronic_permittivity": 7.33}, "ground_state": {"method": "r²SCAN", "program": "dft", "energy_above_hull_meV_per_atom": 13, "magnetic_order": "none"}, "notes_on_the_results": {"notes": ["In the vibration at 180 cm⁻¹, with the largest move of an atom taken as 0.1 Å, the first-order changes of length include −0.01 to +0.04 Å for Y–S (2.69 to 2.72 Å long, and changing most at 2.72) and −0.09 to +0.07 Å for Y–Se (2.84 to 3.24 Å long, and changing most at 3.04).", "For the three strongest lines, the sites with at least 15% of the kinetic energy are: Se (92%) in the Ag line at 180 cm⁻¹; Se (83%) and Y2 (17%) in the B3g line at 78 cm⁻¹; Se (92%) in the Ag line at 132 cm⁻¹. An element's sites are numbered in the structure's order.", "With a least direct gap of only 1.39 eV in r²SCAN, the Raman strengths are rough, and in our test a gap of 1.2 eV gave ZnO the wrong strongest line. They grow fast as a gap narrows, so any error in the gap shows in them, and a laser of 2.33 eV that is near the real gap, or above it, gives other strengths, by resonance.", "A separate calculation of its harmonic spectrum, by frozen waves, found no imaginary mode at its own wavevectors.", "The remaining notes are on the crystal's structure and ground state.", "At its size, the gap in r²SCAN is typically 20 to 40% too narrow, by our tests, and can be under half the real one."]}, "run_times": {"this_property": ["r²SCAN DFPT Γ-point phonons, permittivity and Born charges with their ground state (10 atoms, 96 k-points, further k-points of its own for the field's response): 37 s on 16 vCPUs (AMD EPYC).", "r²SCAN DFPT Raman tensors and χ⁽²⁾ with their ground state (10 atoms, 108 k-points, 324-point k-mesh for the density and further k-points of its own for the field's response): 4.3 min on 16 vCPUs (Intel Xeon).", "Together these used 79 vCPU-minutes."]}}